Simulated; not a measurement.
{"material": "P4/nmm PaAs₂(001) on Fm-3m SrS(100)", "family": "metals on semiconductors and insulators", "design": {"substrate": "SrS", "film": "PaAs2", "fit": 1}, "method": "One abrupt interface between two stoichiometric slabs in vacuum, at 0 K, with the film strained to the substrate. Indices are on the axes of each space group's standard setting. Each crystal was relaxed beforehand in r²SCAN+rVV10 in VASP. The learned potential PET-MAD ranked its faces and endings, and with D3 chose the arrangement, and but for magnetic metals and some other magnets set the film's thinning and inner displacements and each slab's far face, which DFT holds as they are. r²SCAN+rVV10 in our DFT code (PAW, 480 eV, dipole correction) relaxed up to 6 Å on each side of the interface, and the same atoms of each slab alone, for up to three pairs of endings. The values are those of the pair with the highest work of separation less the cost of its two cuts, which is the potential's less what the bare slabs gain in DFT. Band edges are those of the unstrained bulk crystals in HSE06, plus any spin–orbit shift from r²SCAN in VASP, lined up by the atoms' potentials in each slab's middle, and followed to the interface along any field there.", "check_against_measurements": {"summary": "The barriers were compared with published measurements on 249 pairs, whatever face was measured and with a pair's two barriers related by its measured gap, and were 0.45 eV off for electrons and 0.53 for holes (root mean square), with the largest misses on wide gaps. Their differences between two substrates under one metal beat predicting none, though for electrons only narrowly without the gaps of over 5 eV, but those between two metals on one substrate didn't: they were 0.44 eV off against 0.38, though 70% of those measured at 0.2 eV or more had the right sign. The works were compared with those of 62 pairs, mostly from liquid drops on ceramics or glass and then raised by 28% (the median by which the solid metals' calculated surface energies exceed their liquids' measured surface tensions), and were 0.76 J/m² too high on average, most of all on nitrides, SiC and diamond, and their differences were worse than predicting none (1.04 against 0.54 J/m²). The dipole is unchecked. Where two metals' barriers were calculated to differ by 0.65 eV or more, the measured difference was typically a third of that, so a ranking of metals is the calculation's, and may not hold in real contacts. The 25 electron barriers that were calculated at 0.6 eV or less, with 1.5 eV or more for holes, were 0.5 eV too low on average. About a fifth of the library was added after this comparison: most of its magnets, ordered alloys and semimetals, every crystal of over 24 atoms, and those with Pr, Nd or a noble gas. Eleven electron barriers with those metals, seven of them Cr's, were then 0.77 eV off, or 0.43 without Cr on BN, which was 2.2 eV too low. Three more were stopped unfinished.", "properties": {"electron barrier": {"bar": "missed, with an error in a change of substrate of 0.63 eV, against a bar of 0.40 and 1.31 for predicting no change", "least_change_taken_as_resolved": "0.65 eV"}, "hole barrier": {"bar": "missed, with an error in a change of substrate of 0.80 eV, against a bar of 0.40 and 1.71 for predicting no change", "least_change_taken_as_resolved": "0.8 eV"}}, "failed": {"a barrier's change between two metals on one substrate": "an error of 0.44 eV, against a bar of 0.40 and 0.38 for predicting no change", "work of separation": "an error in a change of 1.04 J/m², against a bar of 0.45 and 0.54 for predicting no change"}}, "known_limit": "Against measurements of liquid metals on crystals with a gap, this method's works of separation did worse than predicting no change. They are those of ideal, clean faces, and can be many times the measured ones, above all on diamond, SiC and nitrides. Our DFT code often warns that a k-mesh, which is shifted off Γ, lacks the crystal's symmetry. For 107 bulk crystals with that warning, the HSE06 gaps were within 0.1 eV of VASP's. Its effect on the slabs is untested.", "warnings": ["Nothing tests how far the two crystals would react in time, or whether this interface could be grown. Other faces, endings or oxygen contents can give very different values."], "substrate": {"formula": "SrS", "space_group": "Fm-3m", "lattice_lengths_A": [6.025, 6.025, 6.025], "face": "(100)", "cells_in_the_ending": 1, "outer_planes_before_relaxing": "SrS, SrS at 3.0 Å", "on_the_relaxed_bare_face": "each element's outermost atom lies at a depth of 0.0 Å for S and 0.0 Å for Sr", "hse06_gap_eV": 3.42, "r2scan_rvv10_gap_without_spin_orbit_coupling_eV": 2.86, "spin_orbit_coupling_included": true, "bare_ionisation_energy_eV": 5.1, "bare_electron_affinity_eV": 1.68}, "film": {"formula": "PaAs2", "space_group": "P4/nmm", "lattice_lengths_A": [3.998, 3.998, 8.139], "face": "(001)", "cells_in_the_ending": 1, "outer_planes_before_relaxing": "As, Pa at 0.7 Å, As₂ at 2.9 Å", "on_the_relaxed_bare_face": "each element's outermost atom lies at a depth of 0.0 Å for As and 0.9 Å for Pa", "note": "The lattice lengths are the unstrained crystal's, and the bare levels the strained film's.", "bare_work_function_eV": 4.57}, "fit": "5 cells of PaAs₂(001) on 4 of SrS(100), with [2-10] along [011], in 72.6 Å² and 108 atoms; the film is strained by −4.7% and −4.7% in the plane and +4.2% along its normal", "values": {"electron_barrier_eV": 2.16, "hole_barrier_eV": 1.26, "work_of_separation_J_per_m2": 0.43, "shortest_distance_across_A": 3.19, "interface_dipole_eV": 0.73}, "standard_errors": {}, "definitions": {"electron_barrier_eV": "The substrate's conduction edge less the Fermi level.", "hole_barrier_eV": "The Fermi level less the substrate's valence edge.", "work_of_separation_J_per_m2": "The energy to part the interface into two relaxed slabs, with the film still strained.", "shortest_distance_across_A": "The shortest distance between an atom of the substrate and one of the film.", "interface_dipole_eV": "How far joining raises the film's levels against the substrate's, from where a common vacuum level puts them."}, "search": ["the learned potential PET-MAD, with D3's dispersion, relaxed 32 placings, and has a work of separation of 0.47 J/m² for this one", "SrS ends, before relaxing and in one cell of its face, in SrS, SrS at 3.0 Å", "PaAs₂ ends, before relaxing and in one cell of its face, in As, Pa at 0.7 Å, As₂ at 2.9 Å"], "other_endings": [], "bonding": "shortest distance across 3.19 Å (As–Sr, the film's atom first); contacts within 1.17 times their covalent radii and 0.7 Å of both atoms' shortest: As–Sr 5.5 per nm² at 3.19–3.66 Å, Pa–Sr 1.4 per nm² at 4.12 Å", "structure": {"cell_A": [[8.521, 0.0, 0.0], [0.0, 8.521, 0.0], [0.0, 0.0, 46.08]], "symbols": "Sr S Sr S Sr S Sr S Sr S Sr S Sr S Sr S Sr S Sr S Sr S Sr S Sr S Sr S Sr S Sr S Sr S Sr S Sr S Sr S Sr S Sr S Sr S Sr S As Pa As As Pa As As Pa As As Pa As As Pa As As Pa As As Pa As As Pa As As Pa As As Pa As As Pa As As Pa As As Pa As As Pa As As Pa As As Pa As As Pa As As Pa As As Pa As As Pa As", "substrate_atoms": 48, "positions_from_the_learned_potential_A": [[2.13, 2.13, 6.58], [0.0, 4.26, 6.53], [0.0, 0.0, 9.52], [2.13, 2.13, 9.53], [2.13, 2.13, 12.54], [0.0, 0.0, 12.54], [0.0, 0.0, 15.55], [2.13, 2.13, 15.55], [2.14, 2.13, 18.59], [0.0, 8.52, 18.56], [8.52, 8.51, 21.58], [2.16, 2.18, 21.52], [2.13, 6.39, 6.58], [0.0, 0.0, 6.53], [0.0, 4.26, 9.52], [2.13, 6.39, 9.53], [2.13, 6.39, 12.54], [-0.0, 4.26, 12.54], [-0.0, 4.26, 15.55], [2.13, 6.39, 15.55], [2.13, 6.39, 18.59], [0.0, 4.26, 18.52], [0.01, 4.25, 21.5], [2.08, 6.42, 21.54], [6.39, 2.13, 6.58], [4.26, 4.26, 6.53], [4.27, 0.0, 9.52], [6.39, 2.13, 9.53], [6.39, 2.13, 12.54], [4.26, -0.0, 12.54], [4.26, -0.0, 15.55], [6.39, 2.13, 15.55], [6.4, 2.12, 18.59], [4.26, 8.52, 18.58], [4.26, 8.51, 21.57], [6.45, 2.09, 21.53], [6.39, 6.39, 6.58], [4.26, 0.0, 6.53], [4.27, 4.26, 9.52], [6.39, 6.39, 9.53], [6.39, 6.39, 12.54], [4.26, 4.26, 12.54], [4.26, 4.26, 15.55], [6.39, 6.39, 15.55], [6.39, 6.38, 18.59], [4.26, 4.26, 18.56], [4.27, 4.26, 21.59], [6.36, 6.33, 21.54], [0.93, 6.88, 39.55], [3.49, 6.03, 38.68], [2.63, 7.72, 36.34], [1.78, 5.16, 36.34], [0.93, 6.87, 34.01], [3.49, 6.02, 33.21], [0.93, 6.88, 31.02], [3.49, 6.02, 30.22], [2.61, 7.7, 27.9], [1.78, 5.17, 27.88], [0.93, 6.87, 25.55], [3.51, 6.03, 24.68], [2.64, 3.47, 39.55], [5.19, 2.62, 38.68], [4.33, 4.31, 36.34], [3.48, 1.75, 36.34], [2.64, 3.46, 34.01], [5.19, 2.61, 33.21], [2.64, 3.47, 31.02], [5.19, 2.61, 30.22], [4.33, 4.31, 27.88], [3.46, 1.77, 27.9], [2.62, 3.47, 25.57], [5.16, 2.61, 24.69], [6.04, 5.17, 39.55], [0.08, 4.32, 38.68], [7.74, 6.02, 36.34], [6.89, 3.46, 36.34], [6.04, 5.17, 34.01], [0.08, 4.32, 33.21], [6.05, 5.17, 31.02], [0.08, 4.32, 30.22], [7.73, 6.01, 27.88], [6.88, 3.46, 27.88], [6.05, 5.18, 25.55], [0.08, 4.32, 24.63], [7.75, 1.76, 39.55], [1.78, 0.91, 38.68], [0.93, 2.61, 36.34], [0.07, 0.05, 36.34], [7.75, 1.76, 34.01], [1.79, 0.91, 33.21], [7.75, 1.76, 31.02], [1.78, 0.91, 30.22], [0.92, 2.6, 27.88], [0.07, 0.05, 27.88], [7.74, 1.77, 25.56], [1.79, 0.88, 24.69], [4.34, 0.06, 39.55], [6.9, 7.73, 38.68], [6.04, 0.9, 36.34], [5.18, 6.86, 36.34], [4.34, 0.06, 34.01], [6.9, 7.73, 33.21], [4.34, 0.06, 31.02], [6.9, 7.73, 30.22], [6.05, 0.91, 27.9], [5.2, 6.85, 27.9], [4.33, 0.06, 25.68], [6.88, 7.76, 24.68]], "relaxed_positions_A": [[2.13, 2.13, 6.58], [0.0, 4.26, 6.53], [0.0, 0.0, 9.52], [2.13, 2.13, 9.53], [2.13, 2.13, 12.54], [0.0, 0.0, 12.54], [0.0, 0.0, 15.55], [2.13, 2.13, 15.55], [2.13, 2.13, 18.56], [-0.0, 8.52, 18.57], [8.52, 8.52, 21.56], [2.16, 2.18, 21.54], [2.13, 6.39, 6.58], [0.0, 0.0, 6.53], [0.0, 4.26, 9.52], [2.13, 6.39, 9.53], [2.13, 6.39, 12.54], [0.0, 4.26, 12.54], [0.0, 4.26, 15.55], [2.13, 6.39, 15.55], [2.13, 6.39, 18.57], [0.0, 4.26, 18.53], [0.0, 4.26, 21.49], [2.08, 6.42, 21.56], [6.39, 2.13, 6.58], [4.26, 4.26, 6.53], [4.27, 0.0, 9.52], [6.39, 2.13, 9.53], [6.39, 2.13, 12.54], [4.26, 0.0, 12.54], [4.26, 0.0, 15.55], [6.39, 2.13, 15.55], [6.39, 2.13, 18.56], [4.26, 8.52, 18.58], [4.26, 8.52, 21.56], [6.44, 2.1, 21.54], [6.39, 6.39, 6.58], [4.26, 0.0, 6.53], [4.27, 4.26, 9.52], [6.39, 6.39, 9.53], [6.39, 6.39, 12.54], [4.26, 4.26, 12.54], [4.26, 4.26, 15.55], [6.39, 6.39, 15.55], [6.39, 6.39, 18.57], [4.26, 4.26, 18.57], [4.27, 4.26, 21.56], [6.36, 6.33, 21.56], [0.92, 6.87, 39.56], [3.48, 6.02, 38.7], [2.62, 7.72, 36.36], [1.77, 5.16, 36.36], [0.92, 6.87, 34.03], [3.48, 6.02, 33.22], [0.93, 6.87, 31.04], [3.48, 6.02, 30.23], [2.61, 7.71, 27.91], [1.77, 5.17, 27.88], [0.93, 6.87, 25.56], [3.5, 6.03, 24.68], [2.63, 3.46, 39.56], [5.18, 2.61, 38.7], [4.33, 4.31, 36.36], [3.47, 1.75, 36.36], [2.63, 3.46, 34.03], [5.19, 2.61, 33.22], [2.63, 3.46, 31.04], [5.18, 2.61, 30.23], [4.33, 4.32, 27.88], [3.47, 1.78, 27.91], [2.63, 3.46, 25.57], [5.16, 2.6, 24.68], [6.04, 5.17, 39.56], [0.07, 4.32, 38.7], [7.74, 6.01, 36.36], [6.88, 3.45, 36.36], [6.04, 5.16, 34.03], [0.07, 4.31, 33.22], [6.04, 5.17, 31.04], [0.07, 4.32, 30.23], [7.74, 6.02, 27.88], [6.89, 3.46, 27.88], [6.03, 5.18, 25.55], [0.07, 4.31, 24.69], [7.74, 1.76, 39.56], [1.78, 0.91, 38.7], [0.92, 2.61, 36.36], [0.06, 0.04, 36.36], [7.74, 1.76, 34.03], [1.78, 0.91, 33.22], [7.74, 1.76, 31.04], [1.78, 0.91, 30.23], [0.92, 2.61, 27.88], [0.07, 0.05, 27.88], [7.73, 1.76, 25.56], [1.79, 0.88, 24.68], [4.33, 0.06, 39.56], [6.89, 7.73, 38.7], [6.03, 0.9, 36.36], [5.18, 6.86, 36.36], [4.33, 0.05, 34.03], [6.89, 7.72, 33.22], [4.33, 0.06, 31.04], [6.89, 7.72, 30.23], [6.05, 0.92, 27.91], [5.2, 6.85, 27.9], [4.33, 0.05, 25.67], [6.88, 7.75, 24.68]], "largest_force_eV_per_A": 0.067}, "run_times": ["structure search with the learned potential PET-MAD and D3 (108 atoms): 95 s on 16 vCPUs (AMD EPYC).", "r²SCAN+rVV10 potentials and edges of a bulk crystal in our DFT code (2 atoms): 4 s on 16 vCPUs (AMD EPYC).", "HSE06 band edges of a bulk crystal in our DFT code (2 atoms): 4 s on 16 vCPUs (AMD EPYC).", "r²SCAN+rVV10 relaxation of a slab in our DFT code, 2 runs (60 to 108 atoms): 146 to 1,059 s each on 16 vCPUs (AMD EPYC).", "r²SCAN+rVV10 single point of a slab in our DFT code, 2 runs (60 to 108 atoms): 327 to 2,737 s each on 16 vCPUs (AMD EPYC).", "r²SCAN+rVV10 relaxation of a slab in our DFT code (48 atoms): 24 s on 16 vCPUs (Intel Xeon).", "r²SCAN+rVV10 single point of a slab in our DFT code (48 atoms): 47 s on 16 vCPUs (AMD EPYC)."]}